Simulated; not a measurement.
{"formula": "La2AgIn", "space_group": "P4/mmm", "property": "Bader charges", "method": {"name": "r²SCAN, with Bader's analysis of the density", "program": "our DFT code", "known_error": "In our tests on over 100 crystals, our DFT code's and VASP's mean charges of an element differed by 0.01 e in the median, and by about 0.3 e at most, in perchlorates, where our DFT code's match a calculation with all the electrons."}, "notes": ["A Bader charge is not an oxidation state: in a salt it's usually smaller, and in an alloy it also counts how the atoms share the space.", "Our own script averages the atoms' charges, and gives any maximum of the density on a bond between two like atoms of a non-metal or metalloid to those atoms.", "Electrons between the atoms, as in an electride, count as an atom's unless the density has a maximum there."], "caution": "The crystal's structure or ground state is in some doubt; see the notes after the results.", "structure": {"cell": {"a": 3.807, "c": 8.098}, "sites": [["La", "2g", 0, 0, 0.2402], ["Ag", "1c", 0.5, 0.5, 0], ["In", "1d", 0.5, 0.5, 0.5]], "relaxed_in": "r²SCAN", "starting_structure": "a guess, made by putting other elements into another crystal's structure, and relaxing or resizing it with learned potentials"}, "values": {"mean_charges_e": {"La": 1.23, "Ag": -1.22, "In": -1.23}, "mean_basin_volumes_Å3": {"La": 25.8, "Ag": 30.6, "In": 35.2}}, "ground_state": {"method": "r²SCAN", "program": "our DFT code", "energy_above_hull_meV_per_atom": 18, "magnetic_order": "ferromagnetic", "kind_of_order_is_decided_in_this_method": false}, "notes_on_the_results": {"notes": ["The remaining notes are on the crystal's structure and ground state.", "Learned potentials relaxed some other structures of this formula and put them higher, and DFT didn't calculate them, so one may still be lower.", "The magnetic order is undecided, since the lowest states are too close to rank with confidence. DFT often gives a metal weak moments that the real one lacks, so this one's may not be real."]}, "run_times": {"this_property": ["Our DFT code, r²SCAN single point with Bader charges (4 atoms, 1,800 k-points, spin-polarised): 1.9 min on 4 vCPUs (AMD EPYC)."]}}